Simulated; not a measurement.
{"series": "Paramagnetic Fe on a cation's site, where that cation's formal charge and the defect's charge add to +5, with S = 5/2", "what_changes": "the host or the site, and with them perhaps the atom that holds the spin", "about": "These values are gathered from the members' own records, and the series may have further members that aren't given here. A pair of members is compared in the methods that have both. The methods disagree on it if two put it in opposite orders, each by more than any stated margin, and it's otherwise too close to tell if one is within that margin. Signs are counted likewise. A percentage is null where the mean size is within the margin. Agreement between methods doesn't show that they're right.", "quantities": [{"quantity": "the isotropic hyperfine coupling of ⁵⁷Fe, in MHz", "methods_and_checks": ["These are calculated by DFT in VASP, in HSE06, a dielectric-dependent PBE0, r²SCAN and PBEsol, all at HSE06's static structure, with no spin–orbit coupling. Even in the hybrids, a small isotropic part can be off by tens of per cent or more for that reason, as each record's tests on radicals show. Each cell has one k-point. For the same spin density a coupling goes as 1/S. Against measured couplings, HSE06's median error in size was 7% for nuclei other than transition-metal guests' own, which passed our check, and 39% for those, which missed it: d³ and d⁵ ions were too small, and the d⁷ and d⁸ ions of Co, Ni and Cu too large."], "members": [{"member": "Fe_Hf(+1) in Hf₀.₅Zr₀.₅O₂ in hafnia's polar orthorhombic form, with Hf and Zr in alternate (001) planes", "note": "a small coupling of Zr is rough; perhaps not the lowest state", "HSE06": -11.9, "DD-PBE0": -11.8, "PBEsol": -10.4}, {"member": "Fe_Hf(+1) in monoclinic HfO₂", "HSE06": -11.2, "DD-PBE0": -11.2, "PBEsol": -9.93}, {"member": "Fe_Si(+1) in β-Si₃N₄", "note": "another state is lower", "HSE06": -10.9, "DD-PBE0": -10.9, "PBEsol": -7.79}, {"member": "Fe_Zr(+1) in monoclinic ZrO₂", "note": "a small coupling of Zr is rough", "HSE06": -10.5, "DD-PBE0": -10.4, "PBEsol": -9.2}]}, {"quantity": "the net spin in the space that is nearer to the guest than to any other atom, in electrons", "methods_and_checks": ["These are calculated by DFT in VASP, in HSE06, a dielectric-dependent PBE0, r²SCAN and PBEsol, all at HSE06's static structure, with no spin–orbit coupling. Even in the hybrids, a small isotropic part can be off by tens of per cent or more for that reason, as each record's tests on radicals show. Each cell has one k-point. For the same spin density a coupling goes as 1/S. Against measured couplings, HSE06's median error in size was 7% for nuclei other than transition-metal guests' own, which passed our check, and 39% for those, which missed it: d³ and d⁵ ions were too small, and the d⁷ and d⁸ ions of Co, Ni and Cu too large."], "members": [{"member": "Fe_Hf(+1) in Hf₀.₅Zr₀.₅O₂ in hafnia's polar orthorhombic form, with Hf and Zr in alternate (001) planes", "note": "a small coupling of Zr is rough; perhaps not the lowest state", "HSE06": 3.689, "DD-PBE0": 3.606, "r²SCAN": 3.485, "PBEsol": 3.245}, {"member": "Fe_Hf(+1) in monoclinic HfO₂", "HSE06": 3.704, "DD-PBE0": 3.646, "r²SCAN": 3.49, "PBEsol": 3.252}, {"member": "Fe_Si(+1) in β-Si₃N₄", "note": "another state is lower", "HSE06": 3.833, "DD-PBE0": 3.82, "r²SCAN": 3.544, "PBEsol": 3.084}, {"member": "Fe_Zr(+1) in monoclinic ZrO₂", "note": "a small coupling of Zr is rough", "HSE06": 3.674, "DD-PBE0": 3.592, "r²SCAN": 3.466, "PBEsol": 3.232}], "agreement": {"margin": 0.02, "all methods": {"on_each_member's_sign": {"agree": 4, "disagree": 0}, "on_each_pair's_order": {"agree": 0, "disagree": 3, "too_close_to_tell": 3}}, "DD-PBE0 against HSE06": {"on_each_member's_sign": {"agree": 4, "disagree": 0}, "on_each_pair's_order": {"agree": 4, "disagree": 0, "too_close_to_tell": 2}, "mean_difference": -0.059, "mean_absolute_difference_as_percent_of_the_mean_size": 1.6, "mean_absolute_difference_in_changes_between_members_as_percent_of_their_mean_size": 47.6}, "r²SCAN against HSE06": {"on_each_member's_sign": {"agree": 4, "disagree": 0}, "on_each_pair's_order": {"agree": 4, "disagree": 0, "too_close_to_tell": 2}, "mean_difference": -0.229, "mean_absolute_difference_as_percent_of_the_mean_size": 6.1, "mean_absolute_difference_in_changes_between_members_as_percent_of_their_mean_size": 53.0}, "PBEsol against HSE06": {"on_each_member's_sign": {"agree": 4, "disagree": 0}, "on_each_pair's_order": {"agree": 0, "disagree": 3, "too_close_to_tell": 3}, "mean_difference": -0.522, "mean_absolute_difference_as_percent_of_the_mean_size": 14.0, "mean_absolute_difference_in_changes_between_members_as_percent_of_their_mean_size": 188.8}}}]}